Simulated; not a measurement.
{"formula": "Rb3BO3", "space_group": "P2_1/c", "property": "orbital make-up of the electronic states", "method": {"name": "r²SCAN, with Löwdin's projections of the states", "program": "our DFT code", "known_error": "In our tests on 61 crystals, our DFT code and VASP agreed within 0.05 eV on a centre and 1 point on a share nine times in ten, but another choice of orbitals often changes a share by 10 to 60% of itself, and typically moves a centre by 0.1 eV, or by 0.3 for an early metal's d and 0.7 for a metal's p."}, "notes": ["Our DFT code projects the states on free atoms' orbitals, made orthogonal by Löwdin's method, and our own script averages over energy, so counts and shares are approximate.", "A shell's centre is the mean energy of the middle 80% of its filled states, over all its element's atoms, and its marks are the means around their 10% and 90% points. Its count includes its share of the bonds, so a formally empty shell has one too.", "What a shell has below the lowest energy that is counted, as in the 2s bands of N, O and F, is left out, so its count can be short.", "Energies are from the valence-band top, and states are counted down to −12 eV, or −17 for Rb 4p. A shell may have gaps between its marks, so its centre is a mean and needn't be a level. Weight in a distant band can pull a mark far out, and the centre too.", "The shares of the highest filled and the lowest empty state are means over any states that are degenerate with them. Those within 0.3 eV can differ, since a flatter band nearby can outweigh that state.", "These states are calculated without spin–orbit coupling, which would split Rb 4p.", "The remaining notes are on the crystal's structure and ground state.", "The gap in r²SCAN is typically 20 to 30% too narrow, by our tests."], "caution": "Some of these results are doubtful; see the notes after them.", "values": {"filled_shells": {"Rb 4p": {"electrons_per_atom": 5.9, "centre_eV": -10.55, "lower_mark_eV": -11.2, "upper_mark_eV": -10.0}, "B 2p": {"electrons_per_atom": 1.1, "centre_eV": -3.61, "lower_mark_eV": -5.1, "upper_mark_eV": -3.3}, "O 2p": {"electrons_per_atom": 5.2, "centre_eV": -2.05, "lower_mark_eV": -4.5, "upper_mark_eV": -0.4}}, "shares_within_0.3_eV_of_the_valence_band_top_percent": {"O 2p": 96, "the rest": 4}, "shares_within_0.3_eV_of_the_conduction_band_bottom_percent": {"O 2p": 2, "the rest": 98}, "shares_of_the_highest_filled_state_percent": {"O 2p": 97, "the rest": 3}, "shares_of_the_lowest_empty_state_percent": {"the rest": 99}}, "structure": {"cell": {"a": 6.726, "b": 9.437, "c": 10.744, "beta": 127.91}, "sites": [["Rb", "4e", 0.1517, 0.2202, 0.3013], ["Rb", "4e", 0.2708, 0.6046, 0.065], ["Rb", "4e", 0.2909, 0.0027, 0.0456], ["B", "4e", 0.4118, 0.681, 0.8379], ["O", "4e", 0.2478, 0.5656, 0.7788], ["O", "4e", 0.3687, 0.7038, 0.3993], ["O", "4e", 0.3807, 0.1819, 0.6624]], "relaxed_in": "r²SCAN", "starting_structure": "a guess, made by putting other elements into another crystal's structure, and relaxing or resizing it with learned potentials"}, "ground_state": {"method": "r²SCAN", "program": "our DFT code", "energy_above_hull_meV_per_atom": 0, "magnetic_order": "none"}, "notes_on_the_results": {"notes": ["The highest energy at which Rb 4p holds most of the states is −9.87 eV, and the next band begins 4.70 eV above that.", "The rest of the states lies in shells that aren't named, such as most elements' outer s, or in no orbital, as between the atoms. At the conduction-band bottom it is so large that the named shells are a poor description. Most metals' empty p shells aren't projected on, so their neighbours' counts and shares take in part of that weight."]}, "run_times": {"this_property": ["Our DFT code, r²SCAN single point with density of states (28 atoms, 36 k-points, 378-point k-mesh for the density of states): 2.2 min on 16 vCPUs (Intel Xeon)."]}}